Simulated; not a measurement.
{"series": "Selective deposition: Zr(NMe₂)₄ [tetrakis(dimethylamido)zirconium] on a layer of BuSH [butanethiol] on each surface", "what_changes": "the surface", "about": "These values are gathered from the members' own records, and the series may have further members that aren't given here. A pair of members is compared in the methods that have both. The methods disagree on it if two put it in opposite orders, each by more than any stated margin, and it's otherwise too close to tell if one is within that margin. Signs are counted likewise. A percentage is null where the mean size is within the margin. Agreement between methods doesn't show that they're right.", "quantities": [{"quantity": "the whole precursor's adsorption energy on the full layer, in eV", "methods_and_checks": ["Plane-wave PAW DFT on slabs in the DFT code. Learned potentials proposed the structures, r²SCAN+rVV10 converged them, and any other method is a single point on those. Energies have no zero-point terms. Each member has the fastest of its searched reactions, by transition-state theory at 250 °C and 10 Pa, so the sort can change along the series. A product can fall back until its by-product leaves, or until a further step uses it up, which is assumed to take a second. An H atom that splits off an arriving molecule on a metal is assumed not to return. The layer is one packing in a small periodic cell, on an ideal slab, and a missing molecule repeats in every cell. A real layer has a range of gaps, and boundaries and dirt, and can spread aside to make room. A co-reactant can also change it, as by hydrolysing a silane's remaining ligands. So these numbers don't say whether a real film grows. No barrier in a layer has been checked against a measurement. Forty cases on layers were searched again, from another seed and with twice the effort. In r²SCAN+rVV10, 76 bound states moved by 0.06 eV on average (5% of the binding), and three were lower by 0.2 to 0.9 eV. 126 reactions' tops moved by 0.15 eV (13% of their mean distance from the gas's level): 12 were lower by 0.2 to 1.3 eV, and 14 higher by 0.2 to 1.0. So the fastest rate at 250 °C moved over a hundredfold on 17 of 75 faces. Both searches share their potentials and their rules for sites, and can miss the same path. These are calculated steps on ideal slabs, and no forecast of whether or where a film grows, even where the methods agree. A rule that we built on such steps called 22 of 50 published cases of selective deposition rightly (44%), where always saying “no selectivity” gets 25."], "members": [{"member": "bare TiN(100)", "r²SCAN+rVV10": -0.56, "rev-vdW-DF2": -0.49, "optB88-vdW": -0.75}, {"member": "hydroxylated monoclinic ZrO₂(-111), with 4.5 bridging OH per nm²", "r²SCAN+rVV10": -1.08, "rev-vdW-DF2": -0.71, "optB88-vdW": -1.16, "HSE06-D3(BJ)": -1.08, "ωB97M-V": -1.31}]}, {"quantity": "the energy of the fastest reaction's top on the full layer, from the reactants, in eV"}, {"quantity": "the whole precursor's adsorption energy on the layer with one molecule missing, in eV", "methods_and_checks": ["Plane-wave PAW DFT on slabs in the DFT code. Learned potentials proposed the structures, r²SCAN+rVV10 converged them, and any other method is a single point on those. Energies have no zero-point terms. Each member has the fastest of its searched reactions, by transition-state theory at 250 °C and 10 Pa, so the sort can change along the series. A product can fall back until its by-product leaves, or until a further step uses it up, which is assumed to take a second. An H atom that splits off an arriving molecule on a metal is assumed not to return. The layer is one packing in a small periodic cell, on an ideal slab, and a missing molecule repeats in every cell. A real layer has a range of gaps, and boundaries and dirt, and can spread aside to make room. A co-reactant can also change it, as by hydrolysing a silane's remaining ligands. So these numbers don't say whether a real film grows. No barrier in a layer has been checked against a measurement. Forty cases on layers were searched again, from another seed and with twice the effort. In r²SCAN+rVV10, 76 bound states moved by 0.06 eV on average (5% of the binding), and three were lower by 0.2 to 0.9 eV. 126 reactions' tops moved by 0.15 eV (13% of their mean distance from the gas's level): 12 were lower by 0.2 to 1.3 eV, and 14 higher by 0.2 to 1.0. So the fastest rate at 250 °C moved over a hundredfold on 17 of 75 faces. Both searches share their potentials and their rules for sites, and can miss the same path. These are calculated steps on ideal slabs, and no forecast of whether or where a film grows, even where the methods agree. A rule that we built on such steps called 22 of 50 published cases of selective deposition rightly (44%), where always saying “no selectivity” gets 25."], "members": [{"member": "bare TiN(100)", "r²SCAN+rVV10": -0.63, "rev-vdW-DF2": -0.54, "optB88-vdW": -0.84}, {"member": "hydroxylated monoclinic ZrO₂(-111), with 4.5 bridging OH per nm²", "note": "It binds more strongly beyond a barrier to its entry.", "r²SCAN+rVV10": -1.59, "rev-vdW-DF2": -1.17, "optB88-vdW": -1.62, "HSE06-D3(BJ)": -1.69, "ωB97M-V": -1.85}]}, {"quantity": "the energy of the fastest reaction's top on the layer with one molecule missing, from the reactants, in eV"}]}